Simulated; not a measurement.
{"series": "Thermal ALD from Rh(EtCp)(cod) and N2H4", "what_changes": "the film or its face", "about": "These values are gathered from the members' own records, and the series may have further members that aren't given here. A pair of members is compared in the methods that have both. The methods disagree on it if two put it in opposite orders, each by more than any stated margin, and it's otherwise too close to tell if one is within that margin. Signs are counted likewise. A percentage is null where the mean size is within the margin. Agreement between methods doesn't show that they're right.", "quantities": [{"quantity": "the lowest temperature at which the film grows, limited or not, in K", "methods_and_checks": ["Our own mean-field simulations of thermal ALD on one face of the film, every 25 °C from 50 to 650 °C, with rate constants from plane-wave DFT: rev-vdW-DF2's structures and vibrations, and each functional's single points. Doses are 10 Pa of the precursor for 2 s and 100 Pa of each co-reactant for 10 s. optB88-vdW is close kin to rev-vdW-DF2, and RPBE has no dispersion, which can give a molecule a false barrier to landing. The model has only the film's own surface and buries free carbon only where a quantity says so, so it can miss the decomposition that ends a real window. It assumes that by-products never return, so that an uphill cycle can run, that a dose of Si or B limits itself, and that just one layer of a compound film can react in a cycle, and mixes freely. It also assumes that H and a co-reactant's own species don't crowd the precursor's, though in DFT's layers they do. Many windows rest on that, so a note gives rev-vdW-DF2's value with shared crowding where it differs. Each cycle has its own list of steps, whose choice can change a carbon-bearing precursor's growth hundreds of times, and decide whether there is any. A full layer can jam, since a step's products need their whole size in it, which can give a false lack of growth. Growth can be very sensitive to those sizes: making one residue 7% smaller cut one cycle's a hundredfold, and giving fragments that differ only in H their own sizes, in place of one, moved some onsets by over 200 K, in several functionals alike. Growth counts as the film's where it's near its composition, the precursor doesn't go on depositing with its residues, and no one foreign solid stays favoured, with over one atom a nm² of its foreign elements on the face, through all the doses (in unlimited growth, the precursor's) of the last cycle, or of most of the last ones where they swing. One usually is after some dose, so a real film may be impure. Growth doesn't count as self-limited where a longer dose of the precursor, or of a co-reactant with Al or Zn, was found to raise the deposit steeply, to several layers. All four functionals put every checked deposition from a halide, a carbonyl or RuO4 too far uphill, by about half of its enthalpy's mean size, so a lack of growth, or etching, may be false even where they agree. This model missed our pass mark against published processes (70% of each outcome right, and temperatures within 50 K, better than guessing their median and 75% in order). So did an earlier version, whose cases guided its changes. It ran at its own doses, on flat faces, and is fitted to no case, but wasn't built blind to any. Growth counted, self-limited or not, at any temperature that the paper tried, unless one foreign solid stayed favoured. The figures are rev-vdW-DF2's. Its new cases are too few for a pass. Of 6 processes that grew the metal, it grew it in 3, but all of those are just old cases with one more dose. In 6 that grew an oxide or a nitride, it grew no metal, but nothing else either. For 7 precursors, its temperatures of decomposition were a mean 219 K from the published ones (42% of the absolute temperature; +162 K with its sign), or 120 K (23%; +40 K) if their carbon can become graphite, against 85 K for guessing their median. Many of the published ones are only upper bounds, and one is disputed. On the old cases, which are no test of the changes, it grew the metal in 19 of the 24 that did (RPBE in 4, and rev-vdW-DF2 in 2 if every adsorbate crowds every other), and wrongly in 3 of the 11 that didn't. It was off by 78 K (16%; +58 K) in 18 lowest reported temperatures of growth, against 47 K for guessing, and by 267 K (50%; +255 K) in 8 of decomposition, or 126 K (24%; +37 K) with graphite, against 86 K. Temperatures outside 50 to 650 °C count as those ends, and without graphite 9 of the 15 precursors didn't decompose below 650 °C. Most of the processes that grew the metal burn the ligands of Ru, Rh or Ir, and none confirms the model's growth from a chloride, or of a silicide or an aluminide. The model also missed our pass mark on published processes for Co, Cu, Ni, Pt, W and four nitrides, with no silicide or aluminide among them. They were listed beforehand, but the model was then changed after runs on closely related cycles, and a few weren't calculated. In rev-vdW-DF2 it grew the metal in 13 of 15 that did (7 if every adsorbate crowds every other, and 4 in RPBE), though two of those were only a Cu precursor's own decomposition. The count stayed at 13 until more of nitrogen's steps were added, which made it 14, but that came after these results had been seen, so the gain is no test. It grew the metal in just 2 of 12 more that had been set aside as poorer tests. It grew a conducting nitride in 2 of 10 that did, and only from 450 °C. Of 28 that gave an oxide, another nitride or nothing, it wrongly grew the conductor in 11 (4 with that crowding), and nothing in 14. With O₂ or O₃ as the only co-reactant, all 12 processes of Co, Cu, Ni and W really gave oxides, but it gave the metal in 7. It was off by a mean 122 K (23% of the absolute temperature; +89 K with its sign) in 11 lowest reported temperatures of growth, most of all on the nitrides, against 79 K for guessing their median. In 11 temperatures of decomposition, many only bounds and none on Cu or Ni, it was off by 264 K (51%; +264 K), or 135 K (26%; +84 K) with graphite, against 66 K. Those figures count as 650 °C the 2 that didn't grow below that, and the 7 that didn't decompose (1 with graphite)."], "members": [{"member": "Rh(100)", "note": "None up to 923 K in RPBE. With shared crowding, 773 K. The cycles already deposit from 673 K in rev-vdW-DF2 (solid C) and 673 K in optB88-vdW (solid C), and only the favouring of that solid keeps this from counting. How much of it would form wasn't calculated. The precursor's carbon has no sink in the model's main runs, so any that stays shuts the face, and limits the growth by assumption. A lack of deposition by the precursor alone, or a window's upper end, is therefore no sign that it's stable. In the other limit, if its carbon can also become graphite with no barrier, which may be too easy, the precursor alone first goes on depositing at 275 °C in rev-vdW-DF2. Only bare C atoms and chains become graphite, so any other fragments can jam the face, and delay that by over 100 K. At 375 to 425 °C in rev-vdW-DF2; 375 to 425 °C in optB88-vdW the cycles don't settle, but swing, and their mean is given. Such swings need the model's uniform layer, and may not be real.", "rev-vdW-DF2": 698.0, "r²SCAN+rVV10": 698.0, "optB88-vdW": 698.0}, {"member": "Rh(111)", "note": "None up to 923 K in RPBE. With shared crowding, 773 K. The cycles already deposit from 598 K in rev-vdW-DF2 (solid C) and 598 K in optB88-vdW (solid C), and only the favouring of that solid keeps this from counting. How much of it would form wasn't calculated. At 375 °C rev-vdW-DF2 favours solid C after Rh(EtCp)(cod), by 0.84 eV an atom. The model keeps such atoms on top, for another dose to remove, so a real film may be less pure, or that solid. The precursor's carbon has no sink in the model's main runs, so any that stays shuts the face, and limits the growth by assumption. A lack of deposition by the precursor alone, or a window's upper end, is therefore no sign that it's stable. In the other limit, if its carbon can also become graphite with no barrier, which may be too easy, the precursor alone first goes on depositing at 325 °C in rev-vdW-DF2. Only bare C atoms and chains become graphite, so any other fragments can jam the face, and delay that by over 100 K. At 350 °C in r²SCAN+rVV10, where no growth is given, Rh starts to deposit within 200 more cycles, though perhaps not as the pure film. A functional was run so long at one temperature at most, so growth may start late at others too. At 325 °C in rev-vdW-DF2; 300 to 325 °C in optB88-vdW the cycles don't settle, but swing, and their mean is given. Such swings need the model's uniform layer, and may not be real.", "rev-vdW-DF2": 623.0, "r²SCAN+rVV10": 648.0, "optB88-vdW": 623.0}, {"member": "Rh(211)", "note": "None up to 923 K in RPBE. With shared crowding, 698 K. The cycles already deposit from 573 K in rev-vdW-DF2 (solid C), 598 K in r²SCAN+rVV10 (solid C) and 548 K in optB88-vdW (solid C), and only the favouring of that solid keeps this from counting. How much of it would form wasn't calculated. At 375 °C rev-vdW-DF2 favours solid C after Rh(EtCp)(cod), by 0.67 eV an atom. The model keeps such atoms on top, for another dose to remove, so a real film may be less pure, or that solid. In the model all sites are alike, and each fragment and top has the best place that was found, so on this face every site can act as the step's edge, and the terraces have no paths of their own. As the precursor lands, a ligand already lets go of much of its hold on the metal, so its binding includes that, and its first barriers aren't those of the whole molecule. Whether a search finds such a form is partly chance, and can make similar precursors' binding differ by over 2 eV. The precursor's carbon has no sink in the model's main runs, so any that stays shuts the face, and limits the growth by assumption. A lack of deposition by the precursor alone, or a window's upper end, is therefore no sign that it's stable. In the other limit, if its carbon can also become graphite with no barrier, which may be too easy, the precursor alone first goes on depositing at 275 °C in rev-vdW-DF2. Only bare C atoms and chains become graphite, so any other fragments can jam the face, and delay that by over 100 K.", "rev-vdW-DF2": 623.0, "r²SCAN+rVV10": 648.0, "optB88-vdW": 623.0}], "agreement": {"margin": 25.0, "all methods": {"on_each_member's_sign": {"agree": 3, "disagree": 0}, "on_each_pair's_order": {"agree": 2, "disagree": 0, "too_close_to_tell": 1}}, "r²SCAN+rVV10 against rev-vdW-DF2": {"on_each_member's_sign": {"agree": 3, "disagree": 0}, "on_each_pair's_order": {"agree": 2, "disagree": 0, "too_close_to_tell": 1}, "mean_difference": 16.7, "mean_absolute_difference_as_percent_of_the_mean_size": 2.6, "mean_absolute_difference_in_changes_between_members_as_percent_of_their_mean_size": 33.3}, "optB88-vdW against rev-vdW-DF2": {"on_each_member's_sign": {"agree": 3, "disagree": 0}, "on_each_pair's_order": {"agree": 2, "disagree": 0, "too_close_to_tell": 1}, "mean_difference": 0.0, "mean_absolute_difference_as_percent_of_the_mean_size": 0.0, "mean_absolute_difference_in_changes_between_members_as_percent_of_their_mean_size": 0.0}}}, {"quantity": "the lowest temperature at which one dose of the precursor by itself leaves a C atom a nm² in broken ligands, in K", "methods_and_checks": ["Our own mean-field simulations of thermal ALD on one face of the film, every 25 °C from 50 to 650 °C, with rate constants from plane-wave DFT: rev-vdW-DF2's structures and vibrations, and each functional's single points. Doses are 10 Pa of the precursor for 2 s and 100 Pa of each co-reactant for 10 s. optB88-vdW is close kin to rev-vdW-DF2, and RPBE has no dispersion, which can give a molecule a false barrier to landing. The model has only the film's own surface and buries free carbon only where a quantity says so, so it can miss the decomposition that ends a real window. It assumes that by-products never return, so that an uphill cycle can run, that a dose of Si or B limits itself, and that just one layer of a compound film can react in a cycle, and mixes freely. It also assumes that H and a co-reactant's own species don't crowd the precursor's, though in DFT's layers they do. Many windows rest on that, so a note gives rev-vdW-DF2's value with shared crowding where it differs. Each cycle has its own list of steps, whose choice can change a carbon-bearing precursor's growth hundreds of times, and decide whether there is any. A full layer can jam, since a step's products need their whole size in it, which can give a false lack of growth. Growth can be very sensitive to those sizes: making one residue 7% smaller cut one cycle's a hundredfold, and giving fragments that differ only in H their own sizes, in place of one, moved some onsets by over 200 K, in several functionals alike. Growth counts as the film's where it's near its composition, the precursor doesn't go on depositing with its residues, and no one foreign solid stays favoured, with over one atom a nm² of its foreign elements on the face, through all the doses (in unlimited growth, the precursor's) of the last cycle, or of most of the last ones where they swing. One usually is after some dose, so a real film may be impure. Growth doesn't count as self-limited where a longer dose of the precursor, or of a co-reactant with Al or Zn, was found to raise the deposit steeply, to several layers. All four functionals put every checked deposition from a halide, a carbonyl or RuO4 too far uphill, by about half of its enthalpy's mean size, so a lack of growth, or etching, may be false even where they agree. This model missed our pass mark against published processes (70% of each outcome right, and temperatures within 50 K, better than guessing their median and 75% in order). So did an earlier version, whose cases guided its changes. It ran at its own doses, on flat faces, and is fitted to no case, but wasn't built blind to any. Growth counted, self-limited or not, at any temperature that the paper tried, unless one foreign solid stayed favoured. The figures are rev-vdW-DF2's. Its new cases are too few for a pass. Of 6 processes that grew the metal, it grew it in 3, but all of those are just old cases with one more dose. In 6 that grew an oxide or a nitride, it grew no metal, but nothing else either. For 7 precursors, its temperatures of decomposition were a mean 219 K from the published ones (42% of the absolute temperature; +162 K with its sign), or 120 K (23%; +40 K) if their carbon can become graphite, against 85 K for guessing their median. Many of the published ones are only upper bounds, and one is disputed. On the old cases, which are no test of the changes, it grew the metal in 19 of the 24 that did (RPBE in 4, and rev-vdW-DF2 in 2 if every adsorbate crowds every other), and wrongly in 3 of the 11 that didn't. It was off by 78 K (16%; +58 K) in 18 lowest reported temperatures of growth, against 47 K for guessing, and by 267 K (50%; +255 K) in 8 of decomposition, or 126 K (24%; +37 K) with graphite, against 86 K. Temperatures outside 50 to 650 °C count as those ends, and without graphite 9 of the 15 precursors didn't decompose below 650 °C. Most of the processes that grew the metal burn the ligands of Ru, Rh or Ir, and none confirms the model's growth from a chloride, or of a silicide or an aluminide. The model also missed our pass mark on published processes for Co, Cu, Ni, Pt, W and four nitrides, with no silicide or aluminide among them. They were listed beforehand, but the model was then changed after runs on closely related cycles, and a few weren't calculated. In rev-vdW-DF2 it grew the metal in 13 of 15 that did (7 if every adsorbate crowds every other, and 4 in RPBE), though two of those were only a Cu precursor's own decomposition. The count stayed at 13 until more of nitrogen's steps were added, which made it 14, but that came after these results had been seen, so the gain is no test. It grew the metal in just 2 of 12 more that had been set aside as poorer tests. It grew a conducting nitride in 2 of 10 that did, and only from 450 °C. Of 28 that gave an oxide, another nitride or nothing, it wrongly grew the conductor in 11 (4 with that crowding), and nothing in 14. With O₂ or O₃ as the only co-reactant, all 12 processes of Co, Cu, Ni and W really gave oxides, but it gave the metal in 7. It was off by a mean 122 K (23% of the absolute temperature; +89 K with its sign) in 11 lowest reported temperatures of growth, most of all on the nitrides, against 79 K for guessing their median. In 11 temperatures of decomposition, many only bounds and none on Cu or Ni, it was off by 264 K (51%; +264 K), or 135 K (26%; +84 K) with graphite, against 66 K. Those figures count as 650 °C the 2 that didn't grow below that, and the 7 that didn't decompose (1 with graphite)."], "members": [{"member": "Rh(100)", "note": "Perhaps lower in rev-vdW-DF2, r²SCAN+rVV10 and optB88-vdW. The precursor's carbon has no sink in the model's main runs, so any that stays shuts the face, and limits the growth by assumption. A lack of deposition by the precursor alone, or a window's upper end, is therefore no sign that it's stable. In the other limit, if its carbon can also become graphite with no barrier, which may be too easy, the precursor alone first goes on depositing at 275 °C in rev-vdW-DF2. Only bare C atoms and chains become graphite, so any other fragments can jam the face, and delay that by over 100 K.", "rev-vdW-DF2": 323.0, "r²SCAN+rVV10": 323.0, "optB88-vdW": 323.0, "RPBE": 873.0}, {"member": "Rh(111)", "note": "None up to 923 K in RPBE. Perhaps lower in rev-vdW-DF2, r²SCAN+rVV10 and optB88-vdW. The precursor's carbon has no sink in the model's main runs, so any that stays shuts the face, and limits the growth by assumption. A lack of deposition by the precursor alone, or a window's upper end, is therefore no sign that it's stable. In the other limit, if its carbon can also become graphite with no barrier, which may be too easy, the precursor alone first goes on depositing at 325 °C in rev-vdW-DF2. Only bare C atoms and chains become graphite, so any other fragments can jam the face, and delay that by over 100 K.", "rev-vdW-DF2": 323.0, "r²SCAN+rVV10": 323.0, "optB88-vdW": 323.0}, {"member": "Rh(211)", "note": "None up to 923 K in RPBE. Perhaps lower in rev-vdW-DF2, r²SCAN+rVV10 and optB88-vdW. In the model all sites are alike, and each fragment and top has the best place that was found, so on this face every site can act as the step's edge, and the terraces have no paths of their own. As the precursor lands, a ligand already lets go of much of its hold on the metal, so its binding includes that, and its first barriers aren't those of the whole molecule. Whether a search finds such a form is partly chance, and can make similar precursors' binding differ by over 2 eV. The precursor's carbon has no sink in the model's main runs, so any that stays shuts the face, and limits the growth by assumption. A lack of deposition by the precursor alone, or a window's upper end, is therefore no sign that it's stable. In the other limit, if its carbon can also become graphite with no barrier, which may be too easy, the precursor alone first goes on depositing at 275 °C in rev-vdW-DF2. Only bare C atoms and chains become graphite, so any other fragments can jam the face, and delay that by over 100 K.", "rev-vdW-DF2": 323.0, "r²SCAN+rVV10": 323.0, "optB88-vdW": 323.0}], "agreement": {"margin": 25.0, "all methods but RPBE": {"on_each_member's_sign": {"agree": 3, "disagree": 0}, "on_each_pair's_order": {"agree": 0, "disagree": 0, "too_close_to_tell": 3}}, "all methods": {"on_each_member's_sign": {"agree": 3, "disagree": 0}, "on_each_pair's_order": {"agree": 0, "disagree": 0, "too_close_to_tell": 3}}, "r²SCAN+rVV10 against rev-vdW-DF2": {"on_each_member's_sign": {"agree": 3, "disagree": 0}, "on_each_pair's_order": {"agree": 0, "disagree": 0, "too_close_to_tell": 3}, "mean_difference": 0.0, "mean_absolute_difference_as_percent_of_the_mean_size": 0.0, "mean_absolute_difference_in_changes_between_members_as_percent_of_their_mean_size": null}, "optB88-vdW against rev-vdW-DF2": {"on_each_member's_sign": {"agree": 3, "disagree": 0}, "on_each_pair's_order": {"agree": 0, "disagree": 0, "too_close_to_tell": 3}, "mean_difference": 0.0, "mean_absolute_difference_as_percent_of_the_mean_size": 0.0, "mean_absolute_difference_in_changes_between_members_as_percent_of_their_mean_size": null}}}, {"quantity": "the lowest temperature at which the precursor by itself goes on depositing if its carbon can also become graphite with no barrier, in K", "methods_and_checks": ["Our own mean-field simulations of thermal ALD on one face of the film, every 25 °C from 50 to 650 °C, with rate constants from plane-wave DFT: rev-vdW-DF2's structures and vibrations, and each functional's single points. Doses are 10 Pa of the precursor for 2 s and 100 Pa of each co-reactant for 10 s. optB88-vdW is close kin to rev-vdW-DF2, and RPBE has no dispersion, which can give a molecule a false barrier to landing. The model has only the film's own surface and buries free carbon only where a quantity says so, so it can miss the decomposition that ends a real window. It assumes that by-products never return, so that an uphill cycle can run, that a dose of Si or B limits itself, and that just one layer of a compound film can react in a cycle, and mixes freely. It also assumes that H and a co-reactant's own species don't crowd the precursor's, though in DFT's layers they do. Many windows rest on that, so a note gives rev-vdW-DF2's value with shared crowding where it differs. Each cycle has its own list of steps, whose choice can change a carbon-bearing precursor's growth hundreds of times, and decide whether there is any. A full layer can jam, since a step's products need their whole size in it, which can give a false lack of growth. Growth can be very sensitive to those sizes: making one residue 7% smaller cut one cycle's a hundredfold, and giving fragments that differ only in H their own sizes, in place of one, moved some onsets by over 200 K, in several functionals alike. Growth counts as the film's where it's near its composition, the precursor doesn't go on depositing with its residues, and no one foreign solid stays favoured, with over one atom a nm² of its foreign elements on the face, through all the doses (in unlimited growth, the precursor's) of the last cycle, or of most of the last ones where they swing. One usually is after some dose, so a real film may be impure. Growth doesn't count as self-limited where a longer dose of the precursor, or of a co-reactant with Al or Zn, was found to raise the deposit steeply, to several layers. All four functionals put every checked deposition from a halide, a carbonyl or RuO4 too far uphill, by about half of its enthalpy's mean size, so a lack of growth, or etching, may be false even where they agree. This model missed our pass mark against published processes (70% of each outcome right, and temperatures within 50 K, better than guessing their median and 75% in order). So did an earlier version, whose cases guided its changes. It ran at its own doses, on flat faces, and is fitted to no case, but wasn't built blind to any. Growth counted, self-limited or not, at any temperature that the paper tried, unless one foreign solid stayed favoured. The figures are rev-vdW-DF2's. Its new cases are too few for a pass. Of 6 processes that grew the metal, it grew it in 3, but all of those are just old cases with one more dose. In 6 that grew an oxide or a nitride, it grew no metal, but nothing else either. For 7 precursors, its temperatures of decomposition were a mean 219 K from the published ones (42% of the absolute temperature; +162 K with its sign), or 120 K (23%; +40 K) if their carbon can become graphite, against 85 K for guessing their median. Many of the published ones are only upper bounds, and one is disputed. On the old cases, which are no test of the changes, it grew the metal in 19 of the 24 that did (RPBE in 4, and rev-vdW-DF2 in 2 if every adsorbate crowds every other), and wrongly in 3 of the 11 that didn't. It was off by 78 K (16%; +58 K) in 18 lowest reported temperatures of growth, against 47 K for guessing, and by 267 K (50%; +255 K) in 8 of decomposition, or 126 K (24%; +37 K) with graphite, against 86 K. Temperatures outside 50 to 650 °C count as those ends, and without graphite 9 of the 15 precursors didn't decompose below 650 °C. Most of the processes that grew the metal burn the ligands of Ru, Rh or Ir, and none confirms the model's growth from a chloride, or of a silicide or an aluminide. The model also missed our pass mark on published processes for Co, Cu, Ni, Pt, W and four nitrides, with no silicide or aluminide among them. They were listed beforehand, but the model was then changed after runs on closely related cycles, and a few weren't calculated. In rev-vdW-DF2 it grew the metal in 13 of 15 that did (7 if every adsorbate crowds every other, and 4 in RPBE), though two of those were only a Cu precursor's own decomposition. The count stayed at 13 until more of nitrogen's steps were added, which made it 14, but that came after these results had been seen, so the gain is no test. It grew the metal in just 2 of 12 more that had been set aside as poorer tests. It grew a conducting nitride in 2 of 10 that did, and only from 450 °C. Of 28 that gave an oxide, another nitride or nothing, it wrongly grew the conductor in 11 (4 with that crowding), and nothing in 14. With O₂ or O₃ as the only co-reactant, all 12 processes of Co, Cu, Ni and W really gave oxides, but it gave the metal in 7. It was off by a mean 122 K (23% of the absolute temperature; +89 K with its sign) in 11 lowest reported temperatures of growth, most of all on the nitrides, against 79 K for guessing their median. In 11 temperatures of decomposition, many only bounds and none on Cu or Ni, it was off by 264 K (51%; +264 K), or 135 K (26%; +84 K) with graphite, against 66 K. Those figures count as 650 °C the 2 that didn't grow below that, and the 7 that didn't decompose (1 with graphite)."], "members": [{"member": "Rh(100)", "note": "No temperature can be given in RPBE. With shared crowding, 573 K. The precursor's carbon has no sink in the model's main runs, so any that stays shuts the face, and limits the growth by assumption. A lack of deposition by the precursor alone, or a window's upper end, is therefore no sign that it's stable. In the other limit, if its carbon can also become graphite with no barrier, which may be too easy, the precursor alone first goes on depositing at 275 °C in rev-vdW-DF2. Only bare C atoms and chains become graphite, so any other fragments can jam the face, and delay that by over 100 K.", "rev-vdW-DF2": 548.0, "r²SCAN+rVV10": 598.0, "optB88-vdW": 548.0}, {"member": "Rh(111)", "note": "No temperature can be given in RPBE. The precursor's carbon has no sink in the model's main runs, so any that stays shuts the face, and limits the growth by assumption. A lack of deposition by the precursor alone, or a window's upper end, is therefore no sign that it's stable. In the other limit, if its carbon can also become graphite with no barrier, which may be too easy, the precursor alone first goes on depositing at 325 °C in rev-vdW-DF2. Only bare C atoms and chains become graphite, so any other fragments can jam the face, and delay that by over 100 K.", "rev-vdW-DF2": 598.0, "r²SCAN+rVV10": 623.0, "optB88-vdW": 623.0}, {"member": "Rh(211)", "note": "No temperature can be given in RPBE. In the model all sites are alike, and each fragment and top has the best place that was found, so on this face every site can act as the step's edge, and the terraces have no paths of their own. As the precursor lands, a ligand already lets go of much of its hold on the metal, so its binding includes that, and its first barriers aren't those of the whole molecule. Whether a search finds such a form is partly chance, and can make similar precursors' binding differ by over 2 eV. The precursor's carbon has no sink in the model's main runs, so any that stays shuts the face, and limits the growth by assumption. A lack of deposition by the precursor alone, or a window's upper end, is therefore no sign that it's stable. In the other limit, if its carbon can also become graphite with no barrier, which may be too easy, the precursor alone first goes on depositing at 275 °C in rev-vdW-DF2. Only bare C atoms and chains become graphite, so any other fragments can jam the face, and delay that by over 100 K.", "rev-vdW-DF2": 548.0, "r²SCAN+rVV10": 573.0, "optB88-vdW": 548.0}], "agreement": {"margin": 25.0, "all methods": {"on_each_member's_sign": {"agree": 3, "disagree": 0}, "on_each_pair's_order": {"agree": 1, "disagree": 0, "too_close_to_tell": 2}}, "r²SCAN+rVV10 against rev-vdW-DF2": {"on_each_member's_sign": {"agree": 3, "disagree": 0}, "on_each_pair's_order": {"agree": 1, "disagree": 0, "too_close_to_tell": 2}, "mean_difference": 33.3, "mean_absolute_difference_as_percent_of_the_mean_size": 5.9, "mean_absolute_difference_in_changes_between_members_as_percent_of_their_mean_size": 50.0}, "optB88-vdW against rev-vdW-DF2": {"on_each_member's_sign": {"agree": 3, "disagree": 0}, "on_each_pair's_order": {"agree": 2, "disagree": 0, "too_close_to_tell": 1}, "mean_difference": 8.33, "mean_absolute_difference_as_percent_of_the_mean_size": 1.5, "mean_absolute_difference_in_changes_between_members_as_percent_of_their_mean_size": 50.0}}}, {"quantity": "the width of the film's window of self-limited growth up to 400 °C, in K (25 for each temperature in it)", "methods_and_checks": ["Our own mean-field simulations of thermal ALD on one face of the film, every 25 °C from 50 to 650 °C, with rate constants from plane-wave DFT: rev-vdW-DF2's structures and vibrations, and each functional's single points. Doses are 10 Pa of the precursor for 2 s and 100 Pa of each co-reactant for 10 s. optB88-vdW is close kin to rev-vdW-DF2, and RPBE has no dispersion, which can give a molecule a false barrier to landing. The model has only the film's own surface and buries free carbon only where a quantity says so, so it can miss the decomposition that ends a real window. It assumes that by-products never return, so that an uphill cycle can run, that a dose of Si or B limits itself, and that just one layer of a compound film can react in a cycle, and mixes freely. It also assumes that H and a co-reactant's own species don't crowd the precursor's, though in DFT's layers they do. Many windows rest on that, so a note gives rev-vdW-DF2's value with shared crowding where it differs. Each cycle has its own list of steps, whose choice can change a carbon-bearing precursor's growth hundreds of times, and decide whether there is any. A full layer can jam, since a step's products need their whole size in it, which can give a false lack of growth. Growth can be very sensitive to those sizes: making one residue 7% smaller cut one cycle's a hundredfold, and giving fragments that differ only in H their own sizes, in place of one, moved some onsets by over 200 K, in several functionals alike. Growth counts as the film's where it's near its composition, the precursor doesn't go on depositing with its residues, and no one foreign solid stays favoured, with over one atom a nm² of its foreign elements on the face, through all the doses (in unlimited growth, the precursor's) of the last cycle, or of most of the last ones where they swing. One usually is after some dose, so a real film may be impure. Growth doesn't count as self-limited where a longer dose of the precursor, or of a co-reactant with Al or Zn, was found to raise the deposit steeply, to several layers. All four functionals put every checked deposition from a halide, a carbonyl or RuO4 too far uphill, by about half of its enthalpy's mean size, so a lack of growth, or etching, may be false even where they agree. This model missed our pass mark against published processes (70% of each outcome right, and temperatures within 50 K, better than guessing their median and 75% in order). So did an earlier version, whose cases guided its changes. It ran at its own doses, on flat faces, and is fitted to no case, but wasn't built blind to any. Growth counted, self-limited or not, at any temperature that the paper tried, unless one foreign solid stayed favoured. The figures are rev-vdW-DF2's. Its new cases are too few for a pass. Of 6 processes that grew the metal, it grew it in 3, but all of those are just old cases with one more dose. In 6 that grew an oxide or a nitride, it grew no metal, but nothing else either. For 7 precursors, its temperatures of decomposition were a mean 219 K from the published ones (42% of the absolute temperature; +162 K with its sign), or 120 K (23%; +40 K) if their carbon can become graphite, against 85 K for guessing their median. Many of the published ones are only upper bounds, and one is disputed. On the old cases, which are no test of the changes, it grew the metal in 19 of the 24 that did (RPBE in 4, and rev-vdW-DF2 in 2 if every adsorbate crowds every other), and wrongly in 3 of the 11 that didn't. It was off by 78 K (16%; +58 K) in 18 lowest reported temperatures of growth, against 47 K for guessing, and by 267 K (50%; +255 K) in 8 of decomposition, or 126 K (24%; +37 K) with graphite, against 86 K. Temperatures outside 50 to 650 °C count as those ends, and without graphite 9 of the 15 precursors didn't decompose below 650 °C. Most of the processes that grew the metal burn the ligands of Ru, Rh or Ir, and none confirms the model's growth from a chloride, or of a silicide or an aluminide. The model also missed our pass mark on published processes for Co, Cu, Ni, Pt, W and four nitrides, with no silicide or aluminide among them. They were listed beforehand, but the model was then changed after runs on closely related cycles, and a few weren't calculated. In rev-vdW-DF2 it grew the metal in 13 of 15 that did (7 if every adsorbate crowds every other, and 4 in RPBE), though two of those were only a Cu precursor's own decomposition. The count stayed at 13 until more of nitrogen's steps were added, which made it 14, but that came after these results had been seen, so the gain is no test. It grew the metal in just 2 of 12 more that had been set aside as poorer tests. It grew a conducting nitride in 2 of 10 that did, and only from 450 °C. Of 28 that gave an oxide, another nitride or nothing, it wrongly grew the conductor in 11 (4 with that crowding), and nothing in 14. With O₂ or O₃ as the only co-reactant, all 12 processes of Co, Cu, Ni and W really gave oxides, but it gave the metal in 7. It was off by a mean 122 K (23% of the absolute temperature; +89 K with its sign) in 11 lowest reported temperatures of growth, most of all on the nitrides, against 79 K for guessing their median. In 11 temperatures of decomposition, many only bounds and none on Cu or Ni, it was off by 264 K (51%; +264 K), or 135 K (26%; +84 K) with graphite, against 66 K. Those figures count as 650 °C the 2 that didn't grow below that, and the 7 that didn't decompose (1 with graphite)."], "members": [{"member": "Rh(100)", "note": "The precursor's carbon has no sink in the model's main runs, so any that stays shuts the face, and limits the growth by assumption. A lack of deposition by the precursor alone, or a window's upper end, is therefore no sign that it's stable. In the other limit, if its carbon can also become graphite with no barrier, which may be too easy, the precursor alone first goes on depositing at 275 °C in rev-vdW-DF2. Only bare C atoms and chains become graphite, so any other fragments can jam the face, and delay that by over 100 K. At 375 to 425 °C in rev-vdW-DF2; 375 to 425 °C in optB88-vdW the cycles don't settle, but swing, and their mean is given. Such swings need the model's uniform layer, and may not be real.", "rev-vdW-DF2": 0.0, "r²SCAN+rVV10": 0.0, "optB88-vdW": 0.0, "RPBE": 0.0}, {"member": "Rh(111)", "note": "With shared crowding, 0 K. The precursor's own deposition leaves 0 K of rev-vdW-DF2's window if its carbon can also become graphite with no barrier. At 375 °C rev-vdW-DF2 favours solid C after Rh(EtCp)(cod), by 0.84 eV an atom. The model keeps such atoms on top, for another dose to remove, so a real film may be less pure, or that solid. The precursor's carbon has no sink in the model's main runs, so any that stays shuts the face, and limits the growth by assumption. A lack of deposition by the precursor alone, or a window's upper end, is therefore no sign that it's stable. In the other limit, if its carbon can also become graphite with no barrier, which may be too easy, the precursor alone first goes on depositing at 325 °C in rev-vdW-DF2. Only bare C atoms and chains become graphite, so any other fragments can jam the face, and delay that by over 100 K. At 350 °C in r²SCAN+rVV10, where no growth is given, Rh starts to deposit within 200 more cycles, though perhaps not as the pure film. A functional was run so long at one temperature at most, so growth may start late at others too. At 325 °C in rev-vdW-DF2; 300 to 325 °C in optB88-vdW the cycles don't settle, but swing, and their mean is given. Such swings need the model's uniform layer, and may not be real.", "rev-vdW-DF2": 75.0, "r²SCAN+rVV10": 50.0, "optB88-vdW": 75.0, "RPBE": 0.0}, {"member": "Rh(211)", "note": "With shared crowding, 0 K. The precursor's own deposition leaves 0 K of rev-vdW-DF2's window if its carbon can also become graphite with no barrier. At 375 °C rev-vdW-DF2 favours solid C after Rh(EtCp)(cod), by 0.67 eV an atom. The model keeps such atoms on top, for another dose to remove, so a real film may be less pure, or that solid. In the model all sites are alike, and each fragment and top has the best place that was found, so on this face every site can act as the step's edge, and the terraces have no paths of their own. As the precursor lands, a ligand already lets go of much of its hold on the metal, so its binding includes that, and its first barriers aren't those of the whole molecule. Whether a search finds such a form is partly chance, and can make similar precursors' binding differ by over 2 eV. The precursor's carbon has no sink in the model's main runs, so any that stays shuts the face, and limits the growth by assumption. A lack of deposition by the precursor alone, or a window's upper end, is therefore no sign that it's stable. In the other limit, if its carbon can also become graphite with no barrier, which may be too easy, the precursor alone first goes on depositing at 275 °C in rev-vdW-DF2. Only bare C atoms and chains become graphite, so any other fragments can jam the face, and delay that by over 100 K.", "rev-vdW-DF2": 75.0, "r²SCAN+rVV10": 50.0, "optB88-vdW": 75.0, "RPBE": 0.0}], "agreement": {"margin": 25.0, "all methods but RPBE": {"on_each_member's_sign": {"agree": 2, "disagree": 0, "too_close_to_tell": 1}, "on_each_pair's_order": {"agree": 2, "disagree": 0, "too_close_to_tell": 1}}, "all methods": {"on_each_member's_sign": {"agree": 0, "disagree": 0, "too_close_to_tell": 3}, "on_each_pair's_order": {"agree": 0, "disagree": 0, "too_close_to_tell": 3}}, "r²SCAN+rVV10 against rev-vdW-DF2": {"on_each_member's_sign": {"agree": 2, "disagree": 0, "too_close_to_tell": 1}, "on_each_pair's_order": {"agree": 2, "disagree": 0, "too_close_to_tell": 1}, "mean_difference": -16.7, "mean_absolute_difference_as_percent_of_the_mean_size": 33.3, "mean_absolute_difference_in_changes_between_members_as_percent_of_their_mean_size": 33.3}, "optB88-vdW against rev-vdW-DF2": {"on_each_member's_sign": {"agree": 2, "disagree": 0, "too_close_to_tell": 1}, "on_each_pair's_order": {"agree": 2, "disagree": 0, "too_close_to_tell": 1}, "mean_difference": 0.0, "mean_absolute_difference_as_percent_of_the_mean_size": 0.0, "mean_absolute_difference_in_changes_between_members_as_percent_of_their_mean_size": 0.0}, "RPBE against rev-vdW-DF2": {"on_each_member's_sign": {"agree": 0, "disagree": 0, "too_close_to_tell": 3}, "on_each_pair's_order": {"agree": 0, "disagree": 0, "too_close_to_tell": 3}, "mean_difference": -50.0, "mean_absolute_difference_as_percent_of_the_mean_size": 100.0, "mean_absolute_difference_in_changes_between_members_as_percent_of_their_mean_size": 100.0}}}]}